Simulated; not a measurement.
{"material": "Fd-3m Pd₁₃Te₃(100) on Fm-3m PbSe(100)", "family": "metals on semiconductors and insulators", "design": {"substrate": "PbSe", "film": "Pd13Te3", "fit": 1}, "method": "One abrupt interface between two stoichiometric slabs in vacuum, at 0 K, with the film strained to the substrate. Indices are on the axes of each space group's standard setting. Each crystal was relaxed beforehand in r²SCAN+rVV10 in VASP. The learned potential PET-MAD ranked its faces and endings, and with D3 chose the arrangement, and but for magnetic metals and some other magnets set the film's thinning and inner displacements and each slab's far face, which DFT holds as they are. r²SCAN+rVV10 in our DFT code (PAW, 480 eV, dipole correction) relaxed up to 6 Å on each side of the interface, and the same atoms of each slab alone, for up to three pairs of endings. The values are those of the pair with the highest work of separation less the cost of its two cuts, which is the potential's less what the bare slabs gain in DFT. Band edges are those of the unstrained bulk crystals in HSE06, plus any spin–orbit shift, lined up by the atoms' potentials in each slab's middle, and followed to the interface along any field there. The spin–orbit shifts of PbSe are HSE06's own, on that build. They're how far the whole zone's edges move, against the mean potential, when the coupling is turned on.", "check_against_measurements": {"summary": "The barriers were compared with published measurements on 249 pairs, whatever face was measured and with a pair's two barriers related by its measured gap, and were 0.45 eV off for electrons and 0.53 for holes (root mean square), with the largest misses on wide gaps. Their differences between two substrates under one metal beat predicting none, though for electrons only narrowly without the gaps of over 5 eV, but those between two metals on one substrate didn't: they were 0.44 eV off against 0.38, though 70% of those measured at 0.2 eV or more had the right sign. The works were compared with those of 62 pairs, mostly from liquid drops on ceramics or glass and then raised by 28% (the median by which the solid metals' calculated surface energies exceed their liquids' measured surface tensions), and were 0.76 J/m² too high on average, most of all on nitrides, SiC and diamond, and their differences were worse than predicting none (1.04 against 0.54 J/m²). The dipole is unchecked. Where two metals' barriers were calculated to differ by 0.65 eV or more, the measured difference was typically a third of that, so a ranking of metals is the calculation's, and may not hold in real contacts. The 25 electron barriers that were calculated at 0.6 eV or less, with 1.5 eV or more for holes, were 0.5 eV too low on average. About a fifth of the library was added after this comparison: most of its magnets, ordered alloys and semimetals, every crystal of over 24 atoms, and those with Pr, Nd or a noble gas. Eleven electron barriers with those metals, seven of them Cr's, were then 0.77 eV off, or 0.43 without Cr on BN, which was 2.2 eV too low. Three more were stopped unfinished.", "properties": {"electron barrier": {"bar": "missed, with an error in a change of substrate of 0.63 eV, against a bar of 0.40 and 1.31 for predicting no change", "least_change_taken_as_resolved": "0.65 eV"}, "hole barrier": {"bar": "missed, with an error in a change of substrate of 0.80 eV, against a bar of 0.40 and 1.71 for predicting no change", "least_change_taken_as_resolved": "0.8 eV"}}, "failed": {"a barrier's change between two metals on one substrate": "an error of 0.44 eV, against a bar of 0.40 and 0.38 for predicting no change", "work of separation": "an error in a change of 1.04 J/m², against a bar of 0.45 and 0.54 for predicting no change"}}, "known_limit": "Against measurements of liquid metals on crystals with a gap, this method's works of separation did worse than predicting no change. They are those of ideal, clean faces, and can be many times the measured ones, above all on diamond, SiC and nitrides. Our DFT code often warns that a k-mesh, which is shifted off Γ, lacks the crystal's symmetry. For 107 bulk crystals with that warning, the HSE06 gaps were within 0.1 eV of VASP's. Its effect on the slabs is untested.", "warnings": ["Only those faces of Pd₁₃Te₃ that have small cells were tried, so it may have one of lower energy.", "Nothing tests how far the two crystals would react in time, or whether this interface could be grown. Other faces, endings or oxygen contents can give very different values."], "caution": "Some of these results are doubtful; see the notes after them.", "substrate": {"formula": "PbSe", "space_group": "Fm-3m", "lattice_lengths_A": [6.145, 6.145, 6.145], "face": "(100)", "cells_in_the_ending": 1, "outer_planes_before_relaxing": "PbSe, PbSe at 3.1 Å", "on_the_relaxed_bare_face": "each element's outermost atom lies at a depth of 0.0 Å for Se and 0.0 Å for Pb", "hse06_gap_eV": 0.15, "r2scan_rvv10_gap_without_spin_orbit_coupling_eV": 0.57, "spin_orbit_coupling_included": true, "bare_ionisation_energy_eV": 4.46, "bare_electron_affinity_eV": 4.3}, "film": {"formula": "Pd13Te3", "space_group": "Fd-3m", "lattice_lengths_A": [12.745, 12.745, 12.745], "face": "(100)", "cells_in_the_ending": 1, "outer_planes_before_relaxing": "Pd₆Te, Pd at 0.3 Å, Pd₆Te₂ at 1.8 Å", "on_the_relaxed_bare_face": "each element's outermost atom lies at a depth of 0.0 Å for Te and 0.1 Å for Pd", "note": "The lattice lengths are the unstrained crystal's, and the bare levels the strained film's.", "bare_work_function_eV": 4.75}, "fit": "1 cell of Pd₁₃Te₃(100) on 4 of PbSe(100), with [01-1] along [011], in 75.5 Å² and 128 atoms; the film is strained by −3.6% and −3.6% in the plane and +6.7% along its normal", "values": {"electron_barrier_eV": null, "hole_barrier_eV": null, "work_of_separation_J_per_m2": 1.47, "shortest_distance_across_A": 2.53, "interface_dipole_eV": null}, "standard_errors": {"electron_barrier_eV": null, "hole_barrier_eV": null, "interface_dipole_eV": null}, "definitions": {"electron_barrier_eV": "The substrate's conduction edge less the Fermi level.", "hole_barrier_eV": "The Fermi level less the substrate's valence edge.", "work_of_separation_J_per_m2": "The energy to part the interface into two relaxed slabs, with the film still strained.", "shortest_distance_across_A": "The shortest distance between an atom of the substrate and one of the film.", "interface_dipole_eV": "How far joining raises the film's levels against the substrate's, from where a common vacuum level puts them.", "standard_errors": "Rough allowances for tied endings, a field in a slab, charge in r²SCAN's bands or a semimetal's gap on the k-mesh. They aren't statistical, and leave out the method's own error."}, "search": ["the learned potential PET-MAD, with D3's dispersion, relaxed 30 placings of 3 pairs of endings, and has a work of separation of 1.53 J/m² for this one", "PbSe ends, before relaxing and in one cell of its face, in PbSe, PbSe at 3.1 Å", "Pd₁₃Te₃ ends, before relaxing and in one cell of its face, in Pd₆Te, Pd at 0.3 Å, Pd₆Te₂ at 1.8 Å"], "other_endings": null, "bonding": "shortest distance across 2.53 Å (Pd–Se, the film's atom first); contacts within 1.17 times their covalent radii and 0.7 Å of both atoms' shortest: Pd–Se 9.3 per nm² at 2.53–2.79 Å, Pd–Pb 9.3 per nm² at 2.72–2.96 Å, Te–Pb 1.3 per nm² at 3.20 Å", "structure": {"cell_A": [[8.69, 0.0, 0.0], [0.0, 8.69, 0.0], [0.0, 0.0, 50.4]], "symbols": "Pb Se Pb Se Pb Se Pb Se Pb Se Pb Se Pb Se Pb Se Pb Se Pb Se Pb Se Pb Se Pb Se Pb Se Pb Se Pb Se Pb Se Pb Se Pb Se Pb Se Pb Se Pb Se Pb Se Pb Se Pb Se Pb Se Pb Se Pb Se Pb Se Pb Se Pb Se Pb Se Pd Pd Pd Pd Te Te Pd Pd Pd Pd Pd Pd Pd Pd Te Pd Pd Pd Pd Pd Te Te Pd Pd Pd Pd Pd Pd Pd Pd Te Pd Pd Pd Pd Pd Te Te Pd Pd Pd Pd Pd Pd Pd Pd Te Pd Pd Pd Pd Pd Te Te Pd Pd Pd Pd Pd Pd Pd Pd Te Pd", "substrate_atoms": 64, "positions_from_the_learned_potential_A": [[2.17, 2.17, 7.35], [8.69, 8.68, 7.33], [8.69, 8.69, 10.23], [2.17, 2.17, 10.24], [2.17, 2.17, 13.44], [0.0, 0.0, 13.44], [0.0, 0.0, 16.51], [2.17, 2.17, 16.51], [2.17, 2.17, 19.58], [0.0, 0.0, 19.58], [0.0, 0.0, 22.66], [2.17, 2.17, 22.66], [2.17, 2.16, 25.74], [0.02, 8.68, 25.66], [8.68, 8.59, 28.71], [2.15, 2.11, 29.05], [2.17, 6.52, 7.35], [8.69, 4.34, 7.33], [8.69, 4.34, 10.23], [2.17, 6.51, 10.24], [2.17, 6.52, 13.44], [0.0, 4.35, 13.44], [0.0, 4.35, 16.51], [2.17, 6.52, 16.51], [2.17, 6.52, 19.58], [0.0, 4.35, 19.58], [0.0, 4.35, 22.66], [2.17, 6.52, 22.66], [2.16, 6.51, 25.77], [0.0, 4.35, 25.65], [8.63, 4.2, 28.8], [2.13, 6.5, 28.89], [6.51, 2.17, 7.35], [4.34, 8.68, 7.33], [4.34, 8.69, 10.23], [6.51, 2.17, 10.24], [6.52, 2.17, 13.44], [4.35, 0.0, 13.44], [4.35, 0.0, 16.51], [6.52, 2.17, 16.51], [6.52, 2.17, 19.58], [4.35, 0.0, 19.58], [4.35, 0.0, 22.66], [6.52, 2.17, 22.66], [6.47, 2.19, 25.76], [4.34, 8.69, 25.66], [4.39, 8.54, 28.87], [6.41, 2.2, 28.69], [6.51, 6.52, 7.35], [4.34, 4.34, 7.33], [4.34, 4.34, 10.23], [6.51, 6.51, 10.24], [6.52, 6.52, 13.44], [4.35, 4.35, 13.44], [4.35, 4.35, 16.51], [6.52, 6.52, 16.51], [6.52, 6.52, 19.58], [4.35, 4.35, 19.58], [4.35, 4.35, 22.66], [6.52, 6.52, 22.66], [6.5, 6.49, 25.75], [4.34, 4.35, 25.65], [4.24, 4.27, 28.81], [6.55, 6.47, 28.97], [0.96, 1.04, 43.06], [5.9, 1.04, 43.07], [7.77, 3.14, 42.87], [7.77, 7.63, 42.87], [3.42, 7.48, 43.04], [3.42, 3.31, 43.04], [5.64, 5.38, 42.93], [1.2, 5.39, 42.93], [3.42, 5.39, 41.38], [3.42, 1.04, 41.45], [1.38, 7.66, 41.33], [5.46, 3.11, 41.33], [5.47, 7.66, 41.33], [1.38, 3.12, 41.33], [7.76, 5.38, 41.54], [7.77, 1.04, 41.1], [7.77, 7.3, 39.79], [7.76, 3.47, 39.8], [1.25, 5.39, 39.64], [5.59, 5.38, 39.64], [5.56, 1.04, 39.65], [1.29, 1.04, 39.65], [3.42, 3.37, 39.53], [3.42, 7.41, 39.53], [3.42, 1.04, 38.05], [7.77, 1.04, 37.97], [1.14, 3.11, 37.97], [5.7, 7.67, 37.97], [5.7, 3.1, 37.97], [1.14, 7.67, 37.97], [3.42, 5.39, 37.97], [7.77, 5.39, 37.85], [5.42, 5.37, 36.39], [1.42, 5.4, 36.39], [3.45, 7.56, 36.26], [3.42, 3.24, 36.28], [7.79, 3.19, 36.28], [7.74, 7.59, 36.25], [1.4, 1.05, 36.17], [5.44, 0.99, 36.15], [7.76, 1.07, 34.66], [7.77, 5.38, 34.69], [5.69, 3.29, 34.64], [1.2, 7.45, 34.62], [1.19, 3.36, 34.56], [5.68, 7.37, 34.51], [3.41, 1.12, 34.59], [3.4, 5.43, 34.43], [3.47, 3.11, 32.92], [3.43, 7.8, 32.97], [5.53, 1.04, 32.88], [1.27, 1.07, 32.9], [1.16, 5.4, 32.83], [5.54, 5.2, 32.81], [7.84, 7.6, 32.89], [7.75, 3.24, 32.8], [7.79, 5.5, 31.12], [3.43, 5.53, 31.27], [5.56, 7.46, 31.24], [1.35, 3.39, 31.16], [1.36, 7.56, 31.12], [5.53, 3.22, 31.03], [7.74, 1.03, 31.54], [3.36, 1.08, 31.05]], "relaxed_positions_A": [[2.17, 2.17, 7.35], [8.69, 8.68, 7.33], [8.69, 8.69, 10.23], [2.17, 2.17, 10.24], [2.17, 2.17, 13.44], [0.0, 0.0, 13.44], [0.0, 0.0, 16.51], [2.17, 2.17, 16.51], [2.17, 2.17, 19.58], [0.0, 0.0, 19.58], [0.0, 0.0, 22.66], [2.17, 2.17, 22.66], [2.19, 2.17, 25.66], [-0.0, 8.7, 25.64], [8.73, 8.62, 28.67], [2.23, 2.12, 29.13], [2.17, 6.52, 7.35], [8.69, 4.34, 7.33], [8.69, 4.34, 10.23], [2.17, 6.51, 10.24], [2.17, 6.52, 13.44], [0.0, 4.35, 13.44], [0.0, 4.35, 16.51], [2.17, 6.52, 16.51], [2.17, 6.52, 19.58], [0.0, 4.35, 19.58], [0.0, 4.35, 22.66], [2.17, 6.52, 22.66], [2.17, 6.52, 25.69], [-0.01, 4.37, 25.64], [8.71, 4.26, 28.83], [2.17, 6.54, 28.95], [6.51, 2.17, 7.35], [4.34, 8.68, 7.33], [4.34, 8.69, 10.23], [6.51, 2.17, 10.24], [6.52, 2.17, 13.44], [4.35, 0.0, 13.44], [4.35, 0.0, 16.51], [6.52, 2.17, 16.51], [6.52, 2.17, 19.58], [4.35, 0.0, 19.58], [4.35, 0.0, 22.66], [6.52, 2.17, 22.66], [6.49, 2.2, 25.69], [4.32, 8.71, 25.62], [4.45, 8.56, 28.84], [6.46, 2.25, 28.62], [6.51, 6.52, 7.35], [4.34, 4.34, 7.33], [4.34, 4.34, 10.23], [6.51, 6.51, 10.24], [6.52, 6.52, 13.44], [4.35, 4.35, 13.44], [4.35, 4.35, 16.51], [6.52, 6.52, 16.51], [6.52, 6.52, 19.58], [4.35, 4.35, 19.58], [4.35, 4.35, 22.66], [6.52, 6.52, 22.66], [6.52, 6.5, 25.68], [4.33, 4.37, 25.63], [4.32, 4.28, 28.83], [6.59, 6.5, 29.08], [0.95, 1.03, 43.09], [5.89, 1.03, 43.1], [7.76, 3.13, 42.9], [7.76, 7.61, 42.9], [3.41, 7.46, 43.07], [3.41, 3.3, 43.07], [5.63, 5.37, 42.96], [1.19, 5.38, 42.96], [3.41, 5.38, 41.41], [3.41, 1.03, 41.48], [1.37, 7.65, 41.36], [5.45, 3.1, 41.36], [5.46, 7.65, 41.36], [1.37, 3.1, 41.36], [7.75, 5.37, 41.57], [7.76, 1.03, 41.13], [7.76, 7.29, 39.83], [7.76, 3.46, 39.83], [1.24, 5.38, 39.67], [5.59, 5.37, 39.67], [5.55, 1.03, 39.68], [1.28, 1.03, 39.68], [3.41, 3.35, 39.56], [3.42, 7.4, 39.56], [3.42, 1.03, 38.08], [7.76, 1.03, 38.0], [1.13, 3.1, 38.0], [5.7, 7.65, 38.0], [5.69, 3.09, 38.0], [1.13, 7.66, 38.0], [3.41, 5.38, 38.0], [7.76, 5.38, 37.88], [5.42, 5.36, 36.42], [1.41, 5.39, 36.42], [3.44, 7.54, 36.28], [3.41, 3.22, 36.3], [7.79, 3.21, 36.3], [7.73, 7.57, 36.27], [1.41, 1.03, 36.19], [5.42, 0.97, 36.17], [7.77, 1.07, 34.71], [7.74, 5.38, 34.67], [5.68, 3.29, 34.66], [1.18, 7.42, 34.63], [1.19, 3.35, 34.57], [5.67, 7.31, 34.49], [3.4, 1.11, 34.6], [3.41, 5.39, 34.45], [3.5, 3.08, 32.9], [3.4, 7.78, 33.0], [5.54, 0.99, 32.97], [1.26, 1.03, 32.93], [1.18, 5.38, 32.85], [5.51, 5.09, 32.72], [7.84, 7.66, 32.91], [7.74, 3.21, 32.85], [7.8, 5.52, 31.18], [3.36, 5.52, 31.25], [5.53, 7.45, 31.29], [1.31, 3.32, 31.22], [1.34, 7.58, 31.12], [5.58, 3.02, 31.0], [7.71, 1.05, 31.49], [3.39, 0.99, 31.07]], "largest_force_eV_per_A": 0.033}, "notes_on_the_results": {"warnings": ["Spin–orbit coupling may close or invert PbSe's gap, so its edges may be out by a few tenths of an eV.", "The comparison with measurements had no search of the whole zone, and took every spin–orbit shift from r²SCAN, so it doesn't test how the edges of PbSe are found here."], "why_null": "Values of electron_barrier_eV, hole_barrier_eV, interface_dipole_eV and other_endings that aren't known to be sound are left out."}, "run_times": ["structure search with the learned potential PET-MAD and D3 (128 atoms): 264 s on 16 vCPUs (AMD EPYC).", "r²SCAN+rVV10 potentials and edges of a bulk crystal in our DFT code (2 atoms): 4 s on 16 vCPUs (AMD EPYC).", "HSE06 band edges of a bulk crystal in our DFT code (2 atoms): 6 s on 16 vCPUs (AMD EPYC).", "r²SCAN+rVV10 relaxation of a slab in our DFT code, 7 runs (64 to 128 atoms): 78 to 456 s each on 16 vCPUs (AMD EPYC, Intel Xeon).", "r²SCAN+rVV10 single point of a slab in our DFT code, 7 runs (64 to 128 atoms): 47 to 1,042 s each on 16 vCPUs (AMD EPYC, Intel Xeon).", "HSE06 band edges of PbSe, at listed points and over the zone, in our DFT code (2 atoms): 9 s on 16 vCPUs (Intel Xeon).", "HSE06 band edges of PbSe over the zone, without and with spin–orbit coupling, each started from r²SCAN, in our DFT code (2 atoms): 41 s on 16 vCPUs (Intel Xeon)."]}